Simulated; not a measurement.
{"title": "Ordered monolayers of R–SO₃H (R = octyl) on bare MgO(100)", "method": "Plane-wave PAW DFT in VASP 6.6.1, at 0 K with no vibrations. rev-vdW-DF2 relaxed the structures, and r²SCAN+rVV10, optB88-vdW and BEEF-vdW are single points on those. The three vdW-DFs use VASP's recommended PAW datasets at 500 eV, and r²SCAN+rVV10 harder ones at 600 eV. The single points have real-space projectors, a dipole correction and on a metal a finer mesh of k-points than the relaxations. Smearing is Gaussian, of 0.15 eV on a metal and otherwise 0.03, and energies are extrapolated to none. At each density, rigid molecules with extended chains were packed from random starts, the learned potential PET-MAD-S with D3 relaxed and varied the best of those, and DFT relaxed the lowest few. The free molecule is the lowest of up to four conformers, with its chain extended. A second search on the potential began from the lowest arrangements of the heads and their protons that it had found with ethyl tails.", "known_errors": "This kind of calculation missed our marks against measured monolayers, each of which was compared at its measured density, or else at the one with the lowest energy per molecule. For 33 layers the change of work function was off by 0.5 to 0.6 eV (69 to 87%, by the functional), mostly too negative, which is about as poor as guessing one value. Only 8 of those were measured from a clean face, and there rev-vdW-DF2 was off by 0.4 eV (56%). The tilts of 22 were off by 23° (109%), mostly too large. The thicknesses of 13 were off by 18%, and the densities of 18 by 19%, both mostly too small. The energies are unchecked. A second, harder search of 55 random layers found a packing over 0.1 eV lower for 3 of them, by up to 0.3 eV (16%). It moved their changes of work function, which depend strongly on the packing, by about 0.14 eV (12%) on average, and by up to 1.6 eV. Finer k-points moved 16 layers' energies by at most 0.02 eV (0.3% on average). The layer is a perfect crystal with at most three molecules in its cell, on a flat face. So small a cell can space the heads unevenly, which overstates a layer's crowding. A real layer has disordered chains, domains and pinholes, and may rebuild the face, as thiolates do on Cu, Ag and Au by binding adatoms. The search started from the stated form of the head, with acidic protons free to move, so another form may be lower. No barrier to forming the layer, or to its falling apart, was calculated. The energies leave out the entropy that a gas loses on binding, and any solvent, so they don't by themselves say which density forms. ", "face": {"name": "bare MgO(100)", "made": "The slab was cut from the bulk crystal, with 3 planes, of which the lowest is held. Its back is bare and relaxed. It keeps the lattice constants of r²SCAN+rVV10, and was relaxed again in each layer's own cell."}, "molecule": {"formula": "C₈H₁₈O₃S", "smiles": "OS(=O)(=O)CCCCCCCC", "R": "octyl"}, "equation": "R–SO₃H → RSO₃* + H*", "notation": "* marks what is on the face, and a negative energy is downhill from the clean face and the gas. The H* is on one of the face's anions. A tilt is from the face's normal, and the thickness runs from the clean face's highest atom to each molecule's highest, both other than H, and is averaged over the cell's molecules. The change of work function is that of the vacuum level over the face, against that under the slab. It leaves out band bending.", "layers": [{"molecules_per_nm²": 4.55, "area_per_molecule_Å²": 22.0, "molecules_in_the_cell": 2, "k_points": "3×3", "energy_of_the_equation_per_molecule_eV": {"rev-vdW-DF2": -2.53, "r²SCAN+rVV10": -2.84, "optB88-vdW": -2.99, "BEEF-vdW": -2.1}, "energy_per_area_in_rev-vdW-DF2_eV_per_nm²": -11.5, "change_of_work_function_eV": {"rev-vdW-DF2": 1.3, "r²SCAN+rVV10": 1.45, "optB88-vdW": 1.32, "BEEF-vdW": 1.44}, "tilt_of_each_tail_degrees": [39, 38], "thickness_Å": 11.2, "gauche_bonds_within_the_cell's_tails": 0, "each_molecule's_bonds_to_the_face_Å": ["O–Mg 2.04, O–Mg 2.07", "O–Mg 2.04, O–Mg 2.06"], "packings_relaxed_with_the_potential": 476, "DFT's_other_packings_above_it_eV_per_molecule": [0.07, 0.18]}, {"molecules_per_nm²": 3.79, "area_per_molecule_Å²": 26.4, "molecules_in_the_cell": 1, "k_points": "3×4", "energy_of_the_equation_per_molecule_eV": {"rev-vdW-DF2": -2.29, "r²SCAN+rVV10": -2.58, "optB88-vdW": -2.72, "BEEF-vdW": -1.85}, "energy_per_area_in_rev-vdW-DF2_eV_per_nm²": -8.7, "change_of_work_function_eV": {"rev-vdW-DF2": 0.81, "r²SCAN+rVV10": 0.93, "optB88-vdW": 0.82, "BEEF-vdW": 0.92}, "tilt_of_each_tail_degrees": [50], "thickness_Å": 9.6, "gauche_bonds_within_the_cell's_tails": 0, "each_molecule's_bonds_to_the_face_Å": ["O–Mg 2.04, O–Mg 2.12"], "packings_relaxed_with_the_potential": 239, "DFT's_other_packings_above_it_eV_per_molecule": [0.04, 0.05]}, {"molecules_per_nm²": 3.25, "area_per_molecule_Å²": 30.8, "molecules_in_the_cell": 2, "k_points": "2×3", "energy_of_the_equation_per_molecule_eV": {"rev-vdW-DF2": -2.62, "r²SCAN+rVV10": -2.87, "optB88-vdW": -3.03, "BEEF-vdW": -2.37}, "energy_per_area_in_rev-vdW-DF2_eV_per_nm²": -8.5, "change_of_work_function_eV": {"rev-vdW-DF2": 0.88, "r²SCAN+rVV10": 0.98, "optB88-vdW": 0.89, "BEEF-vdW": 0.98}, "tilt_of_each_tail_degrees": [53, 51], "thickness_Å": 9.4, "gauche_bonds_within_the_cell's_tails": 0, "each_molecule's_bonds_to_the_face_Å": ["O–Mg 2.09, O–Mg 2.14", "O–Mg 2.06, O–Mg 2.21, O–Mg 2.35"], "packings_relaxed_with_the_potential": 444, "DFT's_other_packings_above_it_eV_per_molecule": [0.0, 0.09, 0.12]}], "between_the_densities": {"molecules_per_nm²_with_the_lowest_energy_per_molecule": {"rev-vdW-DF2": 3.25, "r²SCAN+rVV10": 3.25, "optB88-vdW": 3.25, "BEEF-vdW": 3.25}, "one_density_is_within_0.05_eV_of_the_lowest_in_every_method": true, "energy_of_each_added_molecule_eV": {"from 3.25 to 3.79 per nm²": {"rev-vdW-DF2": -0.3, "r²SCAN+rVV10": -0.8, "optB88-vdW": -0.9, "BEEF-vdW": 1.3}, "from 3.79 to 4.55 per nm²": {"rev-vdW-DF2": -3.7, "r²SCAN+rVV10": -4.1, "optB88-vdW": -4.3, "BEEF-vdW": -3.3}}, "note": "An added molecule's energy is a small difference between two layers, which magnifies their errors several times."}, "structure_of_one_layer": {"molecules_per_nm²": 4.55, "cell_Å": [[-5.933, 2.966, 0.0], [-2.966, -5.933, 0.0], [0.0, 0.0, 36.0]], "atoms_Å": ["Mg -5.95 -0.01 1.04 held", "O -4.47 -1.49 1.00 held", "Mg -4.50 -1.48 3.16", "O -5.98 -0.02 3.14", "Mg -5.89 0.06 5.50", "O -4.51 -1.47 5.20", "Mg -0.02 -0.01 1.04 held", "O -4.47 1.48 1.00 held", "Mg -4.47 1.47 3.16", "O 0.00 0.03 3.18", "Mg -0.01 -0.17 5.34", "O -4.41 1.47 5.21", "Mg -2.98 -0.01 1.04 held", "O -1.50 -1.49 1.00 held", "Mg -1.49 -1.50 3.14", "O -2.97 0.01 3.12", "Mg -3.05 -0.06 5.22", "O -1.53 -1.47 5.16", "Mg -5.95 -2.97 1.04 held", "O -4.47 -4.46 1.00 held", "Mg -4.46 -4.46 3.11", "O -5.96 -2.97 3.18", "Mg -5.95 -2.97 5.40", "O -4.47 -4.54 5.35", "Mg -2.98 -2.97 1.04 held", "O -7.43 -1.49 1.00 held", "Mg -7.43 -1.48 3.09", "O -2.99 -3.01 3.18", "Mg -2.97 -2.81 5.33", "O -7.46 -1.48 5.52", "O -4.23 -1.26 8.46", "S -4.40 -2.65 8.14", "O -5.70 -2.97 7.46", "O -3.29 -3.21 7.31", "C -4.40 -3.63 9.62", "C -3.06 -3.65 10.35", "C -3.18 -4.53 11.60", "C -1.87 -4.72 12.37", "C -2.05 -5.62 13.59", "C -0.77 -5.87 14.39", "C -0.98 -6.80 15.59", "C 0.30 -7.06 16.38", "H -5.20 -3.20 10.25", "H -4.70 -4.65 9.31", "H -2.74 -2.63 10.61", "H -2.29 -4.05 9.67", "H -3.59 -5.52 11.31", "H -3.93 -4.08 12.29", "H -1.47 -3.74 12.67", "H -1.11 -5.16 11.69", "H -2.48 -6.59 13.27", "H -2.81 -5.16 14.26", "H -0.00 -6.31 13.72", "H -0.35 -4.91 14.73", "H -1.75 -6.36 16.25", "H -1.40 -7.76 15.23", "H 0.12 -7.75 17.22", "H 1.07 -7.51 15.73", "H 0.72 -6.12 16.78", "O -1.48 -1.06 9.08", "S -0.30 -1.30 8.28", "O -0.34 -2.57 7.49", "O 0.01 -0.14 7.38", "C 1.08 -1.45 9.40", "C 0.75 -2.34 10.60", "C 2.02 -2.64 11.40", "C 1.80 -3.58 12.59", "C 3.09 -3.84 13.36", "C 2.93 -4.73 14.59", "C 4.25 -4.98 15.33", "C 4.09 -5.85 16.58", "H 1.91 -1.84 8.81", "H 1.31 -0.41 9.70", "H 0.32 -3.29 10.23", "H -0.01 -1.86 11.23", "H 2.46 -1.70 11.77", "H 2.77 -3.09 10.72", "H 1.38 -4.54 12.23", "H 1.04 -3.15 13.27", "H 3.53 -2.87 13.67", "H 3.84 -4.30 12.67", "H 2.20 -4.27 15.29", "H 2.49 -5.70 14.29", "H 4.96 -5.46 14.63", "H 4.69 -4.01 15.60", "H 5.07 -6.02 17.07", "H 3.43 -5.36 17.32", "H 3.65 -6.83 16.34", "H -4.26 -4.42 6.32", "H -7.54 -1.49 6.51"]}, "run_times": ["rev-vdW-DF2 relaxation of a molecule in VASP, with the learned potential PET-MAD-S choosing the steps, 2 runs (30 atoms): 287 to 395 s each on 32 vCPUs (AMD EPYC).", "single points of a molecule in VASP, in rev-vdW-DF2, optB88-vdW, BEEF-vdW (30 atoms): 355 s on 32 vCPUs (AMD EPYC).", "single points of a molecule in VASP, in r²SCAN+rVV10 (30 atoms): 346 s on 32 vCPUs (AMD EPYC).", "search over packings with the learned potential PET-MAD-S and D3, 12 runs (54 to 102 atoms): 408 to 906 s each on 32 vCPUs (AMD EPYC, Intel Xeon).", "rev-vdW-DF2 relaxation in VASP, with the learned potential PET-MAD-S choosing the steps, 7 runs (90 to 102 atoms): 292 to 1,191 s each on 32 vCPUs (AMD EPYC, Intel Xeon).", "rev-vdW-DF2 relaxation in VASP, with the learned potential PET-MAD-S choosing the steps, 10 runs (18 to 48 atoms): 182 to 594 s each on 16 vCPUs (AMD EPYC, Intel Xeon).", "single points in VASP, in rev-vdW-DF2, optB88-vdW, BEEF-vdW, 2 runs (90 to 102 atoms): 267 to 384 s each on 32 vCPUs (AMD EPYC, Intel Xeon).", "single points in VASP, in r²SCAN+rVV10, 6 runs (18 to 102 atoms): 158 to 522 s each on 32 vCPUs (AMD EPYC).", "single points in VASP, in rev-vdW-DF2, with spin, 2 runs (90 to 102 atoms): 326 to 329 s each on 32 vCPUs (AMD EPYC).", "single points in VASP, in rev-vdW-DF2, optB88-vdW, BEEF-vdW, 4 runs (18 to 48 atoms): 291 to 1,028 s each on 16 vCPUs (AMD EPYC, Intel Xeon).", "search over packings with the learned potential PET-MAD-S and D3, 6 runs (30 to 48 atoms): 103 to 290 s each on 16 vCPUs (AMD EPYC, Intel Xeon).", "single points in VASP, in rev-vdW-DF2, with spin (48 atoms): 342 s on 16 vCPUs (AMD EPYC)."]}